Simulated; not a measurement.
{"formula": "Gd2GeAt2", "space_group": "R-3m", "property": "band gap", "method": {"name": "HSE06, without phonons or spin–orbit coupling", "program": "dft", "known_error": "We have no test against measurement on compounds of Po or At, and in our tests on 56 of Tl, Pb or Bi, HSE06 without spin–orbit coupling missed the measured gap by 0.5 eV on average, and was usually too wide."}, "notes": ["Whether the gap is direct is judged in the zone of the magnetic cell, which is twice as large as the crystal's primitive cell and folds its bands.", "HSE06 with spin–orbit coupling isn't set up here for magnets.", "Spin–orbit coupling, which is left out, may change this gap.", "The remaining notes are on the crystal's structure and ground state.", "Nearly all the compounds of At from which the hull is built are copies of like elements' compounds, so a missing competing phase is likelier than usual.", "Spin–orbit coupling, left out unless a result names it, is strong in At. In our r²SCAN tests it raised four astatides' formation energies by 0.2 eV per At atom, lowered KAtF₄'s by as much, and narrowed the astatides' gaps by up to 0.9 eV.", "The ground state's two gaps alone don't show whether spin–orbit coupling has inverted the bands.", "r²SCAN+rVV10 can choose the wrong magnetic order, or give one to a crystal that really has none."], "values": {"band_gap_eV": 0.53, "gap_type": "direct", "least_direct_gap_eV": 0.53, "band_gap_with_spin_orbit_eV": null}, "structure": {"cell": {"a": 4.29, "c": 32.556}, "sites": [["Gd", "6c", 0, 0, 0.3814], ["Ge", "3a", 0, 0, 0], ["At", "6c", 0, 0, 0.2201]], "relaxed_in": "r²SCAN+rVV10", "starting_structure": "a guess, made by putting other elements into another crystal's structure, with its cell estimated from like compounds, by learned potentials and a fit to DFT's volumes"}, "ground_state": {"method": "r²SCAN+rVV10", "program": "dft", "energy_above_hull_meV_per_atom": 0, "band_gap_eV": 0.4, "band_gap_with_spin_orbit_eV": 0.09, "magnetic_order": "antiferromagnetic"}, "run_times": {"this_property": ["HSE06 single point with band energies, 2 runs (10 atoms, 25 k-points, bands at 7 k-points, spin-polarised): 3.2 to 4.1 min each on 16 vCPUs (Intel Xeon).", "PBEsol+U single point, 2 runs (10 atoms, 10 k-points, spin-polarised): 20 to 33 s each on 4 vCPUs (Intel Xeon).", "PBEsol+U search for the lowest filling of the orbitals (10 atoms, 10 k-points, spin-polarised, light settings): 60 s on 4 vCPUs (Intel Xeon).", "Together these used 2.1 vCPU-hours."]}}